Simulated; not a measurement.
{"formula": "Mg3Ta6O11", "space_group": "P-3m1", "property": "surface energy and band edges", "of": {"face": "(1 0 -1 0)", "terminations": ["MgO, with TaO at 0.12 Å beneath it as cut", "2 O, with MgO at 0.87 Å beneath it as cut"]}, "method": {"name": "r²SCAN on a slab", "program": "dft"}, "notes": ["Those differ slightly, which adds to the error of any difference between the runs, and can by itself fail a check.", "The cut breaks 13.3 Ta–O (2.14 to 2.22 Å) and 4.4 Mg–O (1.99 Å) bonds per nm², for the two new faces together.", "The slab's two sides differ, so its energy and stress are their means, and any pair of numbers is in the order of the terminations.", "The slab is bare and stoichiometric. A learned potential (PET-OMat) chose its cut.", "The values leave out spin–orbit coupling.", "The remaining notes are on the crystal's structure and ground state.", "With spin–orbit coupling a gap in r²SCAN is usually too narrow, so it needn't be nearer the real one than the gap without."], "caution": "Some of these results are doubtful; see the notes after them.", "values": {"mean_surface_energy_J_per_m2": null, "ionisation_energy_eV": null, "electron_affinity_eV": null}, "structure": {"cell": {"a": 6.043, "c": 7.466}, "sites": [["Mg", "1a", 0, 0, 0], ["Mg", "2d", "1/3", "2/3", 0.0744], ["Ta", "6i", 0.1532, 0.8468, 0.6519], ["O", "2d", "1/3", "2/3", 0.8091], ["O", "3f", 0.5, 0, 0.5], ["O", "6i", 0.1563, 0.8437, 0.1725]], "relaxed_in": "r²SCAN", "starting_structure": "a guess, made by putting other elements into another crystal's structure, and relaxing or resizing it with learned potentials", "slab": {"atoms": 60, "thickness_A": 15.7, "surface_cell": {"a": 6.04, "b": 7.47, "gamma": 90.0}}}, "ground_state": {"method": "r²SCAN", "program": "dft", "energy_above_hull_meV_per_atom": 6, "magnetic_order": "none"}, "notes_on_the_results": {"notes": ["As cut, the slab seems to have an electric field inside, from a polar cut or from charge that passes between its sides, and it wasn't relaxed. Another termination of this face needn't have one. Such a field tilts a slab's levels, and makes its energy depend on its thickness. So its figures are unreliable, and none is given as a value.", "The remaining notes are on the crystal's structure and ground state.", "At its size, the gap in r²SCAN is typically 20 to 40% too narrow, by our tests, and can be under half the real one."], "on_the_method": {"known_error": "None applies, since it gives no value."}}, "run_times": {"this_property": ["The learned potential PET-OMat, first guess at the structure, which DFT may not use (20 atoms): 11 s on 4 vCPUs (AMD EPYC).", "The learned potential PET-OMat, screening and relaxations of candidate slabs, 3 runs (at most 128 atoms): from 2.1 min (1 face) to 11 min (13 faces) on 16 vCPUs (AMD EPYC), summing to 16 min.", "r²SCAN single point, 24 runs: from 15 s (20 atoms, 9×9×9 k-mesh) to 24 min (200 atoms, 30 k-points, cell with vacuum) on 16 vCPUs (AMD EPYC), summing to 1.7 h.", "r²SCAN single point, 5 runs: from 18 s (20 atoms, 5×5×5 k-mesh) to 75 s (40 atoms, 9 k-points, cell with vacuum) on 4 vCPUs (AMD EPYC), summing to 3.8 min.", "r²SCAN relaxation in a fixed cell, 11 runs (cell with vacuum): from 25 s (40 atoms, 16 k-points, 6 steps) to 23 min (200 atoms, 12 k-points, 8 steps) on 16 vCPUs (AMD EPYC), summing to 51 min.", "HSE06 single point with band energies (20 atoms, 100 k-points, bands at 2 k-points): 60 s on 16 vCPUs (AMD EPYC).", "r²SCAN single point with band energies (20 atoms, 100 k-points, bands at 1 k-point): 15 s on 4 vCPUs (AMD EPYC).", "r²SCAN single point with band energies (60 atoms, 20 k-points, bands at 16 k-points, cell with vacuum): 73 s on 16 vCPUs (AMD EPYC).", "HSE06 single point, 3 runs (cell with vacuum): from 6.7 min (40 atoms, 16 k-points) to 7.0 h (60 atoms, 16 k-points) on 16 vCPUs (AMD EPYC), summing to 7.3 h.", "HSE06 single point, 2 runs (cell with vacuum): 67 min (80 atoms, 8 k-points) and 2.8 h (120 atoms, 6 k-points) on 32 vCPUs.", "r²SCAN relaxation in a fixed cell, 3 runs (cell with vacuum): from 9.8 min (60 atoms, 36 k-points, 5 steps) to 49 min (100 atoms, 36 k-points, 7 steps) on 16 vCPUs (AMD EPYC), summing to 73 min.", "r²SCAN single point, 3 runs (cell with vacuum): from 70 s (60 atoms, 16 k-points) to 18 min (100 atoms, 81 k-points) on 16 vCPUs (AMD EPYC), summing to 24 min.", "Together these used 313 vCPU-hours.", "These runs were for 6 cuts of its faces together."]}}